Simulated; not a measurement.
{"series": "Fe clusters on bare Si(100), with buckled dimers (p(2×2))", "what_changes": "the number of atoms", "about": "These values are gathered from the members' own records, and the series may have further members that aren't given here. A pair of members is compared in the methods that have both. The methods disagree on it if two put it in opposite orders, each by more than any stated margin, and it's otherwise too close to tell if one is within that margin. Signs are counted likewise. A percentage is null where the mean size is within the margin. Agreement between methods doesn't show that they're right.", "quantities": [{"quantity": "energy per atom over the bulk metal, in eV", "methods_and_checks": ["Slab DFT in our DFT code, on the lowest flat and heaped clusters that a search with learned potentials and DFT found. Each semilocal method relaxed those, and any hybrid's or VASP's values are single points. A positive binding is a gain. One that breaks or much stretches a bond of the slab counts as reacted, and is used only where no other was found, or where most clusters react. A cluster is heaped if an atom sits on top of others, or stands over 1.2 Å above one and clearly further from the slab, so an upright one counts. Any other is called flat, and can be tilted, puckered or even three-dimensional. Either may be a saddle. This method missed our own marks against measurements. In r²SCAN+rVV10, dimers' binding on metals had a median error of 47% (0.09 eV; always guessing the measured median gives 34%), too strong in 6 of 14, with the right sign in 10 of 11 changes over 0.1 eV. Lone atoms' binding, nearly all on metals, had a median error of 26% (0.53 eV; always guessing the measured median gives 15%), too strong in 21 of 26, with the right sign in 48 of 62 changes over 0.1 eV. Whether the flat cluster of six is the lower gave the observed wetting in 50 of 59 pairs, and wrongly said 'wets' in 9 and 'does not wet' in 0, while guessing that metals alone are wetted gets 50. No nitride, silica or passivated face was among these. The search can miss a form's lowest cluster, and the slab, its mesh or a sheet's cell can be too small. A search of twice the effort from another seed, on 25 random pairs whose surface mostly stays intact, ended over 0.1 eV lower for 8 of 129 structures and as much higher for 1 (by at most 1.2 eV, or 11% of that one's binding against free atoms). It found 6 forms that the first hadn't, and missed 3. With a denser mesh (and a metal one layer thicker) or a wider sheet, the binding per atom of 12 clusters of four against free atoms moved by at most 0.09 eV (2%). Heaped less flat moved by at most 0.11 eV (10% of its mean size), but for one case whose new search missed the lowest heap, by 2.0 eV."], "members": [{"member": "3 atoms", "note": "Its flat form's atoms differ in height by 1.6 Å, so that form isn't a level layer. The cluster that the energies use lies wholly beneath the slab's top layer, so they say nothing of how the metal binds to this surface or wets it. Its own record lists doubts.", "r²SCAN+rVV10": 0.73, "PBEsol": 0.32}, {"member": "4 atoms", "note": "Its flat form's atoms differ in height by 1.5 Å, so that form isn't a level layer. The cluster that the energies use lies wholly beneath the slab's top layer, so they say nothing of how the metal binds to this surface or wets it. A reacted structure lies 0.9 eV lower in r²SCAN+rVV10. Its own record lists doubts.", "r²SCAN+rVV10": 0.74, "PBEsol": 0.07, "rev-vdW-DF2": 0.44}, {"member": "6 atoms", "note": "Its flat form's atoms differ in height by 2.4 Å, so that form isn't a level layer. The cluster that the energies use lies wholly beneath the slab's top layer, so they say nothing of how the metal binds to this surface or wets it. In rev-vdW-DF2 a structure is from another search. Its own record lists doubts.", "r²SCAN+rVV10": 0.71, "rev-vdW-DF2": 0.42}], "agreement": {"margin": 0.04, "all methods": {"on_each_member's_sign": {"agree": 3, "disagree": 0}, "on_each_pair's_order": {"agree": 0, "disagree": 0, "too_close_to_tell": 2}}, "PBEsol against r²SCAN+rVV10": {"on_each_member's_sign": {"agree": 2, "disagree": 0}, "on_each_pair's_order": {"agree": 0, "disagree": 0, "too_close_to_tell": 1}, "mean_difference": -0.54, "mean_absolute_difference_as_percent_of_the_mean_size": 73.5, "mean_absolute_difference_in_changes_between_members_as_percent_of_their_mean_size": null}, "rev-vdW-DF2 against r²SCAN+rVV10": {"on_each_member's_sign": {"agree": 2, "disagree": 0}, "on_each_pair's_order": {"agree": 0, "disagree": 0, "too_close_to_tell": 1}, "mean_difference": -0.295, "mean_absolute_difference_as_percent_of_the_mean_size": 40.7, "mean_absolute_difference_in_changes_between_members_as_percent_of_their_mean_size": null}}}]}